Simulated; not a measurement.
{"film": "amorphous Ga–Zn oxide (Ga:Zn = 1:5)", "defect": "one added F", "series": "Added F atoms in amorphous Ga–Zn oxide (Ga:Zn = 1:5), from site to site", "method": "Plane-wave PAW DFT in our DFT code, at the one k-point (¼, ¼, ¼) and at the film's own fixed lattice. r²SCAN found the structures, with the middle of a smooth cutoff at 330 eV in the searches and then at 540 eV. HSE06, DD-PBE0 and HISS are single points at those structures, at 510 eV. DD-PBE0 has 1/ε∞ = 0.288 of exact exchange, by the film's calculated ε∞, and HISS is a double range-separated hybrid. An even number of electrons was relaxed without spin, and then tested for a lower magnetic state in r²SCAN, but not in the hybrids. \"HSE06, relaxed\" is no single point, but has each structure converged again in HSE06. At each charge DFT relaxed starting structures about the site. Where a first round of those gave a form of the wanted sort, with an even number of electrons, a learned potential proposed more. The lowest form of that sort was taken, which needn't be the lowest in the cell. Where hops were searched, it then settled, step by step, into any lower minimum that it reaches with its charge kept, either over less than 0.2 eV or, if that minimum is no hop away, by a way no higher than its lowest hop. The film wasn't annealed about it. Only the ion F⁻ was searched, between the film's atoms or in the place of an O that it pushes out. The first starts lay within about 3.5 Å of the chosen O, and were followed wherever they relaxed to. A hop moves the defect by over 1.5 Å, or changes which anions are bonded to each other. It keeps its charge all the way, and in r²SCAN has a barrier back of at least 0.15 eV. Ways on which the charge leaves for a band weren't aimed at, and don't count. A move of under 2.5 Å counts only if the ion both loses a metal and gains one. Changing places with an O was hardly searched. A hop may only cross the void that it's in, and leaving that can take several times as much, so the lowest doesn't show how mobile it is. A hop's barrier is r²SCAN's highest saddle over the start, with no zero-point energy or correction for images. Where it has several, those within 0.1 eV of that one were tested too, and some lower ones, as where its prefactor is large. Its rate adds the waiting time over any of them that lengthens the wait by a quarter or more in some method. An untested one may still be the slowest. A rate is along that one way, and counts no time in any minimum but the start. A hop's end may fall further. A single hop may be undone, so these aren't the activation energies of diffusion. Climbing-image nudged elastic bands (NEBs) ran towards the likeliest neighbouring minima. A saddle was sought at each hump, and any that converged was relaxed down both sides, until saddles, or NEBs with no hump, joined the two ends, or a few rounds had run. The lowest hops found are given, with each sort of end in turn. Rates are from harmonic transition-state theory with quantum modes and no thermal expansion, times Skodje and Truhlar's tunnelling factor for a parabolic barrier. A prefactor is one saddle's rate divided by exp(−barrier/kT), so it includes the zero-point energy, which the barrier leaves out. Every method's rate has r²SCAN's prefactor, in which any other mode within 15 cm⁻¹ of zero counts as 15. The modes are the whole cell's, at the lower cutoff. Structures and charges are r²SCAN's. A way that was still unjoined after a few rounds of NEBs was dropped, unless those put it under every joined hop, in which case more were run. In, Ga and Zn count as bonded to O, F or N within 2.65, 2.35 and 2.5 Å, and to Cl within 0.35 more. Two anions are bonded within 2.1 Å, or 2.3 with Cl. A metal's count of O leaves out an added O₂. Its bond to O is broken or made if it passes that length by 0.15 Å on both sides.", "film's_making": "The film is modelled by 7 cubic, periodic and stoichiometric cells of 150 atoms, with no surface and no hydrogen of their own. A learned potential cooled each from a melt, at 30 K/ps from 1,900 to 700 K, at no pressure. Most compositions were cooled more slowly, but those like this one then tend to crystallise. 1 more of this film's cells was dropped for beginning to crystallise. r²SCAN relaxed the cells to zero pressure, though a cube keeps a shear stress of about 1 GPa, and aged them: it put a vacancy (neutral, and +2) or a proton at each O, or a hydride beside each metal atom, relaxed, undid that and relaxed again, and kept any form that was over 0.04 eV lower with no O–O or metal–metal bond. A wider search can still find lower ones. A sputtered or ALD film isn't made so, and its structure may differ.", "known_errors": "At 14 sites of seven such defects in two compositions, r²SCAN's search was repeated with about twice the starts and paths. Two, of F and Cl in an O's place, found lower starts and hadn't ended. Of the others' 14 lowest barriers, eight stayed within 0.05 eV, and six fell, by 3 to 23%, so a lower hop is often missed. Converged again in cells four times as large, in r²SCAN at the lower cutoff, 13 barriers moved by 0.06 eV (root mean square; 4% of their mean), and one of them by about 20%. Another, which moves 26 atoms, didn't converge there. At the same structures, 94 r²SCAN barriers, none of them O₂'s, differed in VASP by 0.05 eV (root mean square; 4% of their mean), and the oxide ion's by 9%. Against the RPA at the same structures, 131 barriers of F, Cl, N₂ and the oxide ion differed by 8% in r²SCAN, 4% in HSE06, 5% in DD-PBE0 and 14% in HISS (root mean squares, over their mean of 1.3 eV). These defects' prefactors weren't tested, and nor was the harmonic approximation.", "lab_check": "We know of no measured barrier or rate that is surely this defect's, so these values are unchecked.", "cell": {"atoms": "Ga12 Zn60 O78", "side_Å": 12.43, "film's_density_g/cm³": 5.27}, "site": "cell 2, site 142, an O that was chosen at random, apart from its cell's others", "charges": [{"charge": "−1", "start": {"it_is": "a fluoride ion", "its_anions": [{"atom": "F", "its_metals_(and_how_many_O_each_has)": "Ga at 2.00 Å (4 O), Zn at 2.04 Å (3 O), Zn at 2.30 Å (4 O)", "Bader_charge_e": -0.8}]}, "search": "42 relaxations at neighbouring places, 43 NEBs and 39 saddles, some of which may be the same", "hops": [{"hop": "F moves to another place", "its_move_Å": 1.87, "its_metals": {"kept": "Zn", "lost": "GaZn", "gained": "Zn2"}, "saddles_on_the_way": 1, "film's_change": {"furthest_move": "F by 1.87 Å", "move_over_0.5_Å": "1 F, 2 Zn, 5 O and 1 Ga", "bonds_broken": "4 Zn–O", "bonds_made": "4 Zn–O"}, "saddle": {"its_unstable_mode_moves_most": "F", "its_anions": [{"atom": "F", "its_metals_(and_how_many_O_each_has)": "Zn at 1.93 Å (4 O), Zn at 2.07 Å (4 O)", "Bader_charge_e": -0.8}], "atoms_within_3.5_Å_of_the_moving_F_xyz": "F 0.00 0.00 0.00; Zn 0.08 0.75 -1.78; Zn -0.90 -0.58 1.77; O 0.18 0.79 2.61; O -1.79 1.58 -1.38; O 2.20 0.68 -1.57; O -0.08 -2.36 1.53; Zn -1.57 2.32 0.29; Zn 1.42 -2.45 0.39; O -1.37 -1.01 -2.43; Zn 3.25 0.31 0.11; Ga -0.08 -2.22 -2.45; O 0.23 -3.23 -0.97; O -2.88 -0.72 1.68; Ga 1.90 1.42 2.50; O 3.03 -1.70 -0.31", "imaginary_wavenumber_cm⁻¹": 80}, "end": {"it_is": "a fluoride ion", "its_anions": [{"atom": "F", "its_metals_(and_how_many_O_each_has)": "Zn at 1.93 Å (3 O), Zn at 2.03 Å (3 O), Zn at 2.35 Å (4 O)", "Bader_charge_e": -0.78}]}, "end_over_the_start_eV": {"r²SCAN": 0.11, "HSE06": 0.09, "DD-PBE0": 0.09, "HISS": 0.04, "HSE06, relaxed": 0.09}, "barrier_eV": {"r²SCAN": 0.49, "HSE06": 0.52, "DD-PBE0": 0.53, "HISS": 0.5, "HSE06, relaxed": 0.53}, "barrier's_range_across_methods": {"eV": 0.03, "percent_of_their_mean": 7}, "zero-point_change_eV": 0.0, "rates": {"100 °C": {"prefactor_THz": 6.6, "log10_of_the_rate_per_second": {"r²SCAN": 6.2, "HSE06": 5.8, "DD-PBE0": 5.7, "HISS": 6.1, "HSE06, relaxed": 5.7}, "range_in_decades": 0.5}, "250 °C": {"prefactor_THz": 7.3, "log10_of_the_rate_per_second": {"r²SCAN": 8.1, "HSE06": 7.8, "DD-PBE0": 7.8, "HISS": 8.1, "HSE06, relaxed": 7.8}, "range_in_decades": 0.3}, "400 °C": {"prefactor_THz": 7.6, "log10_of_the_rate_per_second": {"r²SCAN": 9.2, "HSE06": 9.0, "DD-PBE0": 8.9, "HISS": 9.1, "HSE06, relaxed": 8.9}, "range_in_decades": 0.3}}}, {"hop": "F moves to another place", "its_move_Å": 5.22, "its_metals": {"kept": "none", "lost": "GaZn2", "gained": "GaZn3"}, "saddles_on_the_way": 2, "film's_change": {"furthest_move": "F by 5.22 Å", "move_over_0.5_Å": "1 F, 2 Zn and 3 O", "bonds_broken": "3 Zn–O", "bonds_made": "3 Zn–O"}, "saddle": {"its_unstable_mode_moves_most": "F", "its_anions": [{"atom": "F", "its_metals_(and_how_many_O_each_has)": "Zn at 1.92 Å (3 O), Zn at 1.98 Å (3 O)", "Bader_charge_e": -0.79}], "atoms_within_3.5_Å_of_the_moving_F_xyz": "F 0.00 0.00 0.00; Zn 0.40 0.20 -1.86; Zn 1.05 -1.61 0.48; O -0.57 1.35 2.06; O -0.80 -1.27 -2.17; O 2.62 -0.76 -0.17; Ga -0.83 -0.33 2.64; O 0.37 -1.69 2.25; O 0.47 2.14 -2.28; Zn 1.01 2.42 2.10; O 0.34 -3.41 -0.08; Zn -2.74 -1.01 -1.82", "imaginary_wavenumber_cm⁻¹": 45}, "end": {"it_is": "a fluoride ion", "its_anions": [{"atom": "F", "its_metals_(and_how_many_O_each_has)": "Zn at 2.01 Å (3 O), Ga at 2.08 Å (4 O), Zn at 2.30 Å (4 O), Zn at 2.34 Å (4 O)", "Bader_charge_e": -0.81}]}, "end_over_the_start_eV": {"r²SCAN": 0.93, "HSE06": 1.04, "DD-PBE0": 1.09, "HISS": 1.24, "HSE06, relaxed": 1.04}, "barrier_eV": {"r²SCAN": 1.74, "HSE06": 1.83, "DD-PBE0": 1.86, "HISS": 1.94, "HSE06, relaxed": 1.83}, "barrier's_range_across_methods": {"eV": 0.2, "percent_of_their_mean": 11}, "zero-point_change_eV": -0.01, "rates": {"100 °C": {"prefactor_THz": 2.4, "log10_of_the_rate_per_second": {"r²SCAN": -11.1, "HSE06": -12.3, "DD-PBE0": -12.8, "HISS": -13.9, "HSE06, relaxed": -12.3}, "range_in_decades": 2.8}, "250 °C": {"prefactor_THz": 2.3, "log10_of_the_rate_per_second": {"r²SCAN": -4.4, "HSE06": -5.2, "DD-PBE0": -5.6, "HISS": -6.4, "HSE06, relaxed": -5.2}, "range_in_decades": 2.0}, "400 °C": {"prefactor_THz": 2.2, "log10_of_the_rate_per_second": {"r²SCAN": -0.7, "HSE06": -1.3, "DD-PBE0": -1.6, "HISS": -2.2, "HSE06, relaxed": -1.3}, "range_in_decades": 1.5}}}], "barriers_of_the_other_hops_that_were_found,_in_r²SCAN_at_the_lower_cutoff_eV": [1.9, 2.27, 2.46], "notes": ["While its hops were searched, it settled 0.08 eV under the first search's lowest form, in r²SCAN, and they start from there."]}], "note_on_the_runs": "A run of rough relaxations has up to four, with the time of all and the steps of the longest.", "run_times": ["rough r²SCAN relaxations of a search, in our DFT code, 12 runs (151 atoms): 67 to 1,202 s each on 4 vCPUs (AMD EPYC, AMD EPYC 9755, Intel Xeon).", "rough r²SCAN bands, with their saddles and descents, in our DFT code, 43 runs (151 atoms): 151 to 6,950 s each on 4 vCPUs (AMD EPYC, AMD EPYC 9755, Intel Xeon).", "r²SCAN saddle search and single point, in our DFT code, 2 runs (151 atoms): 213 to 244 s each on 8 vCPUs (AMD EPYC 9755).", "single points in HSE06, DD-PBE0, HISS, with the search for lower states, in our DFT code, 4 runs (151 atoms): 35 to 55 s each on one H100.", "HSE06 saddle search and single point, in our DFT code, 2 runs (151 atoms): 24 to 33 s each on one H100.", "r²SCAN relaxation and single point, in our DFT code, 2 runs (151 atoms): 177 to 207 s each on 8 vCPUs (AMD EPYC 9755).", "HSE06 relaxation and single point, in our DFT code, 2 runs (151 atoms): 19 to 21 s each on one H100.", "the whole cell's rough r²SCAN force constants, by finite differences, in our DFT code, 3 runs (151 atoms): 146 to 157 s each on one H100."]}